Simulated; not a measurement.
{"subject": "Diffusion of the Al interstitial along the metastable form of the Σ5 (310)[001] symmetric tilt boundary of CuAl2 (θ phase)", "series": ["Interstitials diffusing along the metastable form of the Σ5 (310)[001] symmetric tilt boundary of CuAl2 (θ phase), in which the moving element changes", "Diffusion of the Al interstitial along grain boundaries of CuAl2 (θ phase), in which the boundary changes"], "method": "Plane-wave PAW r²SCAN, at a cutoff of 450 eV, with no spin–orbit coupling, zero-point energy, tunnelling or entropy. The periodic cell has 168 sites and one defect, 9.6 Å from its images. Its size is fixed, as are the atoms at its second boundary, 13.4 Å away. The perfect crystal's cell has 96 sites, and meshes that are about as dense. A learned potential proposed the defect's forms and the hops between them, some of several atoms at once, within about 4.5 Å of the boundary. An optimiser of ours then relaxed on r²SCAN's forces the forms that might be lowest, and the forms and saddles of the lowest routes, aiming at 0.03 eV/Å, on 4 k-points and with a Gaussian smearing of 0.25 eV. Those runs had no spin. Hops in which atoms pass from site to site in a ring round the cell, or that take an antisite about half its width from the rest of the defect, were left out. Each relaxed hop was traced from end to end, in steps that move no atom by more than about 1 Å, so a short one may have no points but its ends and its top. No frequencies were calculated. Each energy is a single point on 23 k-points, with a search for lower electronic states, extrapolated from a smearing of 0.15 eV. There the program solves a few k-points and interpolates to the rest, and the search's trials take a coarser mesh. The other methods are such single points on r²SCAN's deciding structures, on 23 k-points, scaled to their own volume of CuAl2: PBEsol (360 eV, lengths × 1.0011) and RPBE (360 eV, lengths × 1.0199). Lengths, charges and moments are r²SCAN's. A route is a chain of hops that carries the defect on without end, at least partly along the named direction, and its migration barrier is its highest point over that defect's lowest form. Forms with Al on the other element's site, beside an extra atom of that, were sought too, and a barrier counts from one if it's lowest. Hops to them weren't sought systematically, though any that turned up count, and that atom wasn't followed away. The clean boundary has the crystal's composition, and a strongly bound defect may mean that a real one doesn't. Each migration barrier counts from the lowest state in its own cell, so where the boundary binds the mover it can have a higher one than the crystal and still carry more.", "known_errors": "In random cases without a gap, a second search, twice as hard and on another potential, changed the easiest direction's value by 0.03 eV on average (2% of the mean value), and by over 0.1 eV in 4 of 32, and the other direction's by 0.02 eV on average (1% of the mean value), and by over 0.1 eV in 3 of 32. In tests, mostly of metals' grain boundaries, a new search in a cell of about twice the area changed the easiest direction's value by 0.15 eV on average (8% of the mean value), and by over 0.1 eV in 7 of 12, and the other direction's by 0.13 eV on average (6% of the mean value), and by over 0.1 eV in 3 of 11. One ordered boundary or interface at 0 K isn't a real one, which is more disordered and has many routes.", "lab_check": "Too few measurements could be compared to pass or fail our migration barriers in conducting compounds. The mean error of r²SCAN was 1.56 eV for 3 loosely measured activation energies of guests in films of TiN (205% of their size, with all of ours too high). Such measurements disagree widely, and a film may have open gaps between its grains.", "clean_boundary": {"method": "r²SCAN", "crystal": "θ phase", "sigma": 5, "disorientation_deg": 36.87, "energy_J_m2": 0.562, "excess_volume_A": 0.13, "work_of_separation_J_m2": 2.14, "roomiest_hole_radius_A": 2.15, "roomiest_hole_radius_in_the_bulk_A": 1.85, "repeat_in_coincidence_cells": 1, "found_by": "A search of 3,098 trials on interatomic potentials, ranked by the learned PET-MAD, varied the grains' slide, the boundary's number of atoms and its repeat, at the crystal's composition. r²SCAN relaxed the lowest candidates, and this is the lowest of those that ended soundly, or the simplest that ties with it. "}, "doubts": ["Some of these results are doubtful; see the notes after them."], "in_the_perfect_crystal": [{"defect": "the Al interstitial", "searched": {"PET-MAD": {"starts": 116, "forms": 3, "paths": 292}, "r²SCAN": {"forms": 4, "paths": 1, "further_tops_looked_at": 4}}, "forms": [{"form": "A", "antisites": ["Al on Cu"], "atoms_between_sites": ["Cu"], "Al_atom_farthest_off_a_site": {"neighbours_A": {"Cu": [2.37, 2.39, 2.44], "Al": [2.65, 2.68, 2.69, 2.7, 2.71, 2.71, 2.74, 2.85]}, "next_atom_beyond_those_A": 4.1, "Voronoi_volume_A3": 13.2, "from_the_nearest_Al_site_A": 2.45}, "host_atoms_well_off_their_sites": 2, "over_the_lowest_form_eV": {"r²SCAN": 0.0}}, {"form": "B", "antisites": ["Al on Cu"], "atoms_between_sites": ["Cu"], "Al_atom_farthest_off_a_site": {"neighbours_A": {"Cu": [2.37, 2.4], "Al": [2.59, 2.64, 2.66, 2.66, 2.66, 2.68, 2.69, 2.69]}, "next_atom_beyond_those_A": 3.66, "Voronoi_volume_A3": 13.4, "from_the_nearest_Al_site_A": 2.54}, "host_atoms_well_off_their_sites": 2, "over_the_lowest_form_eV": {"r²SCAN": 0.32}}, {"form": "C", "antisites": ["Al on Cu"], "atoms_between_sites": ["Cu"], "Al_atom_farthest_off_a_site": {"neighbours_A": {"Cu": [2.37, 2.38], "Al": [2.65, 2.65, 2.66, 2.66, 2.67, 2.67, 2.68, 2.68]}, "next_atom_beyond_those_A": 4.15, "Voronoi_volume_A3": 13.3, "from_the_nearest_Al_site_A": 2.53}, "host_atoms_well_off_their_sites": 2, "over_the_lowest_form_eV": {"r²SCAN": 0.34}}, {"form": "D", "atoms_between_sites": ["Al", "Al", "Al"], "Al_atom_farthest_off_a_site": {"neighbours_A": {"Al": [2.42, 2.42, 2.47, 2.65, 2.65], "Cu": [2.63, 2.63, 2.63, 2.63]}, "next_atom_beyond_those_A": 3.32, "Voronoi_volume_A3": 14.3, "from_the_nearest_Al_site_A": 1.67}, "host_atoms_well_off_their_sites": 1, "over_the_lowest_form_eV": {"r²SCAN": 0.69}}], "main_hops": [{"hop": 1, "between_forms": ["D", "D"], "atoms_that_move_A": [["Al", 1.26], ["Al", 1.12]], "Al_at_the_top": {"neighbours_A": {"Al": [2.44, 2.46, 2.66, 2.71, 2.71], "Cu": [2.66, 2.66]}, "next_atom_beyond_those_A": 3.01, "Voronoi_volume_A3": 15.6}, "top_over_its_two_ends_eV": {"r²SCAN": [0.2, 0.2]}, "top_over_the_lowest_form_eV": {"r²SCAN": 0.89}}], "lowest_route_in_any_direction": {"hops_in_a_repeat": 2, "repeat_A": 6.0, "highest_hop": 1, "migration_barrier_eV": {"r²SCAN": 0.89, "PBEsol": 0.87, "RPBE": 0.72}}}], "at_the_boundary": [{"defect": "the Al interstitial", "searched": {"PET-MAD": {"starts": 488, "forms": 91, "paths": 1100}, "r²SCAN": {"forms": 16, "paths": 13, "further_tops_looked_at": 21}}, "forms": [{"form": "A", "antisites": ["Al on Cu"], "atoms_between_sites": ["Al", "Cu"], "Al_atom_farthest_off_a_site": {"height_A": 0.68, "neighbours_A": {"Cu": [2.37, 2.55, 2.72], "Al": [2.56, 2.63, 2.71, 2.76, 2.78, 2.84]}, "next_atom_beyond_those_A": 3.26, "Voronoi_volume_A3": 15.4, "from_the_nearest_Al_site_A": 2.12}, "host_atoms_well_off_their_sites": 2, "over_the_lowest_form_eV": {"r²SCAN": 0.0}}, {"form": "B", "atoms_between_sites": ["Al", "Al"], "Al_atom_farthest_off_a_site": {"height_A": 1.22, "neighbours_A": {"Al": [2.5, 2.54, 2.73, 2.82, 2.82, 2.83, 2.86, 2.86], "Cu": [2.53, 2.55]}, "next_atom_beyond_those_A": 3.69, "Voronoi_volume_A3": 15.7, "from_the_nearest_Al_site_A": 1.84}, "host_atoms_well_off_their_sites": 1, "over_the_lowest_form_eV": {"r²SCAN": 0.04}}, {"form": "C", "antisites": ["Al on Cu"], "atoms_between_sites": ["Al", "Cu"], "Al_atom_farthest_off_a_site": {"height_A": 0.76, "neighbours_A": {"Cu": [2.34, 2.44], "Al": [2.59, 2.64, 2.66, 2.68, 2.68, 2.81, 2.98, 3.1]}, "next_atom_beyond_those_A": 3.79, "Voronoi_volume_A3": 15.3, "from_the_nearest_Al_site_A": 2.42}, "host_atoms_well_off_their_sites": 3, "over_the_lowest_form_eV": {"r²SCAN": 0.11}}, {"form": "D", "antisites": ["Al on Cu", "Cu on Al"], "atoms_between_sites": ["Al", "Cu"], "Al_atom_farthest_off_a_site": {"height_A": 0.79, "neighbours_A": {"Cu": [2.37, 2.38], "Al": [2.62, 2.68, 2.69, 2.72, 2.74, 2.89]}, "next_atom_beyond_those_A": 3.08, "Voronoi_volume_A3": 15.6, "from_the_nearest_Al_site_A": 2.24}, "host_atoms_well_off_their_sites": 4, "over_the_lowest_form_eV": {"r²SCAN": 0.17}}, {"form": "E", "antisites": ["Al on Cu"], "atoms_between_sites": ["Cu"], "Al_atom_farthest_off_a_site": {"height_A": 0.8, "neighbours_A": {"Cu": [2.31, 2.42, 2.48], "Al": [2.56, 2.64, 2.65, 2.73, 2.75, 2.84, 2.87]}, "next_atom_beyond_those_A": 3.13, "Voronoi_volume_A3": 14.0, "from_the_nearest_Al_site_A": 2.51}, "host_atoms_well_off_their_sites": 2, "over_the_lowest_form_eV": {"r²SCAN": 0.21}}, {"form": "F", "antisites": ["Al on Cu"], "atoms_between_sites": ["Cu"], "Al_atom_farthest_off_a_site": {"height_A": 0.75, "neighbours_A": {"Cu": [2.34, 2.45], "Al": [2.57, 2.64, 2.67, 2.67, 2.68, 2.84]}, "next_atom_beyond_those_A": 3.03, "Voronoi_volume_A3": 15.5, "from_the_nearest_Al_site_A": 2.36}, "host_atoms_well_off_their_sites": 2, "over_the_lowest_form_eV": {"r²SCAN": 0.22}}, {"form": "G", "antisites": ["Al on Cu"], "atoms_between_sites": ["Cu"], "Al_atom_farthest_off_a_site": {"height_A": 0.85, "neighbours_A": {"Cu": [2.33, 2.41, 2.46], "Al": [2.57, 2.63, 2.67, 2.75, 2.78, 2.79, 2.84, 3.05]}, "next_atom_beyond_those_A": 3.89, "Voronoi_volume_A3": 13.5, "from_the_nearest_Al_site_A": 2.47}, "host_atoms_well_off_their_sites": 2, "over_the_lowest_form_eV": {"r²SCAN": 0.25}}, {"form": "H", "atoms_between_sites": ["Al", "Al", "Cu", "Cu"], "Al_atom_farthest_off_a_site": {"height_A": 0.88, "neighbours_A": {"Cu": [2.45, 2.72, 3.03], "Al": [2.58, 2.7, 2.74, 2.77, 2.84, 2.89, 3.04]}, "next_atom_beyond_those_A": 3.22, "Voronoi_volume_A3": 16.5, "from_the_nearest_Al_site_A": 2.23}, "host_atoms_well_off_their_sites": 4, "over_the_lowest_form_eV": {"r²SCAN": 0.26}}, {"form": "I", "atoms_between_sites": ["Al", "Al", "Cu", "Cu"], "Al_atom_farthest_off_a_site": {"height_A": 0.89, "neighbours_A": {"Cu": [2.45, 2.69, 3.12], "Al": [2.58, 2.7, 2.73, 2.8, 2.84, 2.91, 3.07]}, "next_atom_beyond_those_A": 3.25, "Voronoi_volume_A3": 16.6, "from_the_nearest_Al_site_A": 2.21}, "host_atoms_well_off_their_sites": 4, "over_the_lowest_form_eV": {"r²SCAN": 0.26}}, {"form": "J", "atoms_between_sites": ["Al", "Al", "Al"], "Al_atom_farthest_off_a_site": {"height_A": 0.55, "neighbours_A": {"Al": [2.51, 2.6, 2.62, 2.68, 2.83, 2.87, 3.08, 3.18], "Cu": [2.56, 2.78]}, "next_atom_beyond_those_A": 3.68, "Voronoi_volume_A3": 16.9, "from_the_nearest_Al_site_A": 1.59}, "host_atoms_well_off_their_sites": 2, "over_the_lowest_form_eV": {"r²SCAN": 0.32}}, {"form": "K", "atoms_between_sites": ["Al", "Al"], "Al_atom_farthest_off_a_site": {"height_A": 0.12, "neighbours_A": {"Cu": [2.42], "Al": [2.51, 2.52, 2.62, 2.68, 2.72, 2.89]}, "next_atom_beyond_those_A": 3.08, "Voronoi_volume_A3": 16.4, "from_the_nearest_Al_site_A": 1.5}, "host_atoms_well_off_their_sites": 2, "over_the_lowest_form_eV": {"r²SCAN": 0.4}}], "main_hops": [{"hop": 1, "between_forms": ["B", "J"], "atoms_that_move_A": [["Al", 2.02], ["Al", 1.4]], "Al_at_the_top": {"height_A": 0.77, "neighbours_A": {"Al": [2.48, 2.54, 2.56, 2.67, 2.68, 2.91], "Cu": [2.49]}, "next_atom_beyond_those_A": 3.34, "Voronoi_volume_A3": 16.9}, "top_over_its_two_ends_eV": {"r²SCAN": [0.44, 0.15]}, "top_over_the_lowest_form_eV": {"r²SCAN": 0.48}}, {"hop": 2, "between_forms": ["B", "J"], "atoms_that_move_A": [["Al", 3.0], ["Al", 1.42]], "Al_at_the_top": {"height_A": 0.77, "neighbours_A": {"Cu": [2.47], "Al": [2.5, 2.54, 2.56, 2.66, 2.69, 2.87]}, "next_atom_beyond_those_A": 3.35, "Voronoi_volume_A3": 17.0}, "top_over_its_two_ends_eV": {"r²SCAN": [0.46, 0.18]}, "top_over_the_lowest_form_eV": {"r²SCAN": 0.5}}, {"hop": 3, "between_forms": ["K", "J"], "atoms_that_move_A": [["Al", 1.5], ["Al", 1.33], ["Al", 0.83]], "Al_at_the_top": {"height_A": 0.19, "neighbours_A": {"Cu": [2.41], "Al": [2.53, 2.6, 2.7, 2.73, 2.79, 2.79]}, "next_atom_beyond_those_A": 3.11, "Voronoi_volume_A3": 17.0}, "top_over_its_two_ends_eV": {"r²SCAN": [0.11, 0.18]}, "top_over_the_lowest_form_eV": {"r²SCAN": 0.51}}, {"hop": 4, "between_forms": ["G", "I"], "atoms_that_move_A": [["Cu", 2.16]], "Cu_at_the_top": {"height_A": 0.73, "neighbours_A": {"Al": [2.36, 2.41, 2.45, 2.6, 2.85, 2.9, 2.91], "Cu": [2.52, 2.68]}, "next_atom_beyond_those_A": 3.36, "Voronoi_volume_A3": 14.9}, "top_over_its_two_ends_eV": {"r²SCAN": [0.29, 0.27]}, "top_over_the_lowest_form_eV": {"r²SCAN": 0.54}}, {"hop": 5, "between_forms": ["A", "K"], "atoms_that_move_A": [["Cu", 2.41], ["Cu", 2.4], ["Al", 2.02], ["Al", 1.67]], "Cu_at_the_top": {"height_A": 0.62, "neighbours_A": {"Al": [2.46, 2.55, 2.56, 2.6, 2.67, 2.69, 2.92, 3.03], "Cu": [2.51, 2.61]}, "next_atom_beyond_those_A": 3.35, "Voronoi_volume_A3": 14.6}, "top_over_its_two_ends_eV": {"r²SCAN": [0.76, 0.36]}, "top_over_the_lowest_form_eV": {"r²SCAN": 0.76}}, {"hop": 6, "between_forms": ["J", "I"], "atoms_that_move_A": [["Cu", 2.13], ["Al", 2.06], ["Cu", 1.87], ["Al", 1.65], ["Al", 1.64]], "Cu_at_the_top": {"height_A": 0.72, "neighbours_A": {"Cu": [2.34, 2.44], "Al": [2.42, 2.48, 2.54, 2.58, 2.68, 2.76, 2.84, 2.99]}, "next_atom_beyond_those_A": 3.45, "Voronoi_volume_A3": 13.5}, "top_over_its_two_ends_eV": {"r²SCAN": [0.59, 0.65]}, "top_over_the_lowest_form_eV": {"r²SCAN": 0.91}}], "lowest_route_along_[001]": {"hops_in_a_repeat": 2, "repeat_A": {"[001]": 4.8, "[1-30]": 0.0}, "highest_hop": 2, "migration_barrier_eV": {"r²SCAN": 0.5, "PBEsol": 0.66, "RPBE": 0.5}}, "lowest_route_along_[1-30]": {"hops_in_a_repeat": 5, "repeat_A": {"[001]": 2.4, "[1-30]": 9.49}, "highest_hop": 6, "migration_barrier_eV": {"r²SCAN": 0.91, "PBEsol": 0.75, "RPBE": 0.67}}}], "result": {"in the perfect crystal": {"migration_barrier_eV": {"r²SCAN": 0.89, "PBEsol": 0.87, "RPBE": 0.72}}, "along [001]": {"migration_barrier_eV": {"r²SCAN": 0.5, "PBEsol": 0.66, "RPBE": 0.5}}, "along [1-30]": {"migration_barrier_eV": {"r²SCAN": 0.91, "PBEsol": 0.75, "RPBE": 0.67}}, "segregation_energy_eV_negative_if_bound": {"r²SCAN": -1.33, "PBEsol": -1.39, "RPBE": -1.15}, "easiest_top_over_the_lowest_state_in_the_perfect_crystal_eV": {"r²SCAN": -0.83, "PBEsol": -0.73, "RPBE": -0.65}, "easiest_direction_less_the_perfect_crystal_eV": {"r²SCAN": -0.39, "PBEsol": -0.22, "RPBE": -0.22}, "agreement": "The methods agree on the sign. In r²SCAN, PBEsol and RPBE the migration barrier is lower along the boundary. They span 0.17 eV, or 44% of the largest.", "with_the_segregation_energy_counted": {"about": "That difference plus the segregation energy is the change in the activation energy of the flux that this defect carries, while it's dilute and in equilibrium with the perfect crystal. A strongly bound one soon fills its sites, and then gains less. Another defect may carry more.", "easiest_direction_less_the_perfect_crystal_eV": {"r²SCAN": -1.72, "PBEsol": -1.61, "RPBE": -1.37}, "agreement": "The methods agree on the sign. In r²SCAN, PBEsol and RPBE that flux has a lower activation energy along the boundary. They span 0.35 eV, or 20% of the largest."}, "log10_rates": {"about": "The common logarithm of (kT/h) exp(−E/kT), per second, with that migration barrier as E. The prefactor is assumed, and entropies and correlation are left out, so it may be off by a few powers of ten. It's for a defect that is already there.", "at_100_C": {"easiest direction": {"r²SCAN": 6.1, "PBEsol": 4.0, "RPBE": 6.1, "spread": 2.1}, "perfect crystal": {"r²SCAN": 0.9, "PBEsol": 1.1, "RPBE": 3.2, "spread": 2.3}}, "at_400_C": {"easiest direction": {"r²SCAN": 9.4, "PBEsol": 8.2, "RPBE": 9.4, "spread": 1.2}, "perfect crystal": {"r²SCAN": 6.5, "PBEsol": 6.6, "RPBE": 7.8, "spread": 1.3}}}}, "structures": {"of": "the Al interstitial, at the boundary, relaxed in r²SCAN", "cell_A": [[9.5995, 0.0, 0.0], [-2.3999, 9.4891, 0.0], [0.0, 0.0, 26.8257]], "boundary_at_z_A": 13.41, "symbols": "Cu Cu Cu Cu Cu Cu Cu Cu Al Al Al Al Al Al Al Al Al Al Al Al Al Al Al Al Cu Cu Cu Cu Cu Cu Cu Cu Cu Cu Cu Cu Cu Cu Cu Cu Cu Cu Cu Cu Cu Cu Cu Cu Cu Cu Cu Cu Cu Cu Cu Cu Cu Cu Cu Cu Cu Cu Cu Cu Cu Cu Cu Cu Cu Cu Cu Cu Al Al Al Al Al Al Al Al Al Al Al Al Al Al Al Al Al Al Al Al Al Al Al Al Al Al Al Al Al Al Al Al Al Al Al Al Al Al Al Al Al Al Al Al Al Al Al Al Al Al Al Al Al Al Al Al Al Al Al Al Al Al Al Al Al Al Al Al Al Al Al Al Al Al Al Al Al Al Al Al Al Al Al Al Al Al Al Al Al Al Al Al Al Al Al Al Al", "lowest_form_A": [[2.38, 4.55, 1.33], [4.82, 4.55, 1.33], [4.82, 1.04, 26.03], [2.38, 1.04, 26.03], [7.18, 4.55, 1.33], [9.62, 4.55, 1.33], [9.62, 1.04, 26.03], [7.18, 1.04, 26.03], [3.6, 2.92, 0.1], [3.6, 8.61, 0.6], [1.2, 2.2, 1.25], [6.0, 6.79, 1.36], [3.6, 0.44, 1.42], [6.0, 6.83, 25.49], [1.2, 3.56, 25.77], [3.6, 5.93, 26.42], [8.4, 2.92, 0.1], [8.4, 8.61, 0.6], [6.0, 2.2, 1.25], [10.8, 6.79, 1.36], [8.4, 0.44, 1.42], [10.8, 6.83, 25.49], [6.0, 3.56, 25.77], [8.4, 5.93, 26.42], [4.79, 8.31, 2.96], [2.39, 8.3, 2.97], [4.76, 2.59, 5.04], [2.36, 2.58, 5.03], [4.74, 6.38, 6.89], [2.34, 6.39, 6.86], [2.33, 0.68, 8.72], [4.72, 0.68, 8.71], [2.28, 4.44, 10.68], [4.67, 4.38, 10.74], [0.04, 10.66, 12.72], [4.69, 8.52, 12.61], [4.77, 4.96, 14.7], [2.33, 4.96, 14.74], [2.44, 1.22, 16.53], [4.89, 1.26, 16.65], [2.41, 6.92, 18.48], [4.81, 6.92, 18.48], [2.42, 3.13, 20.37], [4.83, 3.13, 20.38], [4.82, 8.8, 22.2], [2.43, 8.79, 22.2], [4.8, 5.04, 24.18], [2.42, 5.04, 24.18], [9.59, 8.31, 2.96], [7.18, 8.3, 2.97], [9.56, 2.58, 5.04], [7.16, 2.57, 5.03], [9.54, 6.37, 6.86], [7.13, 6.38, 6.89], [7.14, 0.68, 8.68], [9.52, 0.67, 8.73], [7.08, 4.42, 10.75], [9.46, 4.49, 10.65], [7.08, 8.43, 12.61], [9.57, 8.2, 12.43], [9.57, 4.88, 14.7], [7.14, 4.97, 14.82], [7.27, 1.22, 16.47], [9.66, 1.19, 16.41], [7.22, 6.93, 18.48], [9.61, 6.93, 18.46], [7.23, 3.11, 20.37], [9.63, 3.12, 20.34], [9.61, 8.8, 22.2], [7.23, 8.8, 22.2], [9.6, 5.04, 24.18], [7.22, 5.04, 24.18], [3.58, 2.86, 2.86], [3.59, 6.09, 2.88], [1.17, 0.96, 3.51], [1.18, 4.26, 3.54], [5.96, 6.71, 4.62], [3.57, 0.32, 4.69], [3.57, 8.01, 5.26], [3.56, 4.82, 5.28], [1.14, 0.91, 6.51], [1.15, 4.16, 6.63], [5.94, 8.61, 7.09], [3.53, 2.34, 7.24], [3.53, 7.95, 8.46], [3.51, 4.74, 8.46], [1.12, 2.92, 9.0], [5.9, 6.07, 9.15], [5.92, 8.5, 10.34], [3.48, 2.1, 10.5], [3.53, 6.71, 10.83], [1.1, 0.28, 10.86], [0.89, 2.76, 11.99], [5.87, 5.83, 12.4], [3.41, 3.66, 12.9], [3.89, 1.32, 14.51], [5.93, 7.32, 14.65], [1.25, 2.64, 14.73], [3.63, 9.07, 15.02], [3.57, 6.61, 16.3], [3.59, 3.48, 16.37], [6.03, 8.53, 16.94], [5.97, 5.25, 16.98], [1.24, 2.81, 18.11], [3.66, 9.17, 18.21], [3.63, 1.5, 18.82], [3.62, 4.69, 18.77], [6.02, 8.58, 19.98], [6.02, 5.35, 20.1], [1.23, 0.88, 20.58], [3.62, 7.16, 20.7], [3.62, 1.51, 21.92], [3.62, 4.76, 21.94], [6.02, 6.55, 22.48], [1.21, 3.4, 22.6], [1.21, 0.96, 23.77], [3.61, 7.3, 23.88], [3.6, 2.72, 24.26], [6.01, 9.15, 24.35], [8.38, 2.86, 2.86], [8.39, 6.09, 2.88], [5.97, 0.96, 3.51], [5.98, 4.26, 3.54], [10.76, 6.71, 4.61], [8.37, 0.32, 4.69], [8.36, 8.01, 5.26], [8.34, 4.82, 5.27], [5.94, 0.91, 6.5], [5.95, 4.15, 6.65], [10.73, 8.61, 7.09], [8.34, 2.33, 7.24], [8.33, 7.95, 8.44], [8.28, 4.74, 8.45], [5.88, 2.92, 9.04], [10.71, 6.07, 9.09], [10.75, 8.5, 10.22], [8.27, 2.2, 10.39], [8.25, 6.74, 10.8], [6.01, 0.38, 10.78], [5.83, 2.6, 12.16], [10.72, 5.78, 12.4], [8.18, 3.61, 12.98], [8.31, 6.55, 13.52], [8.39, 0.89, 14.07], [10.69, 7.25, 14.69], [6.12, 2.76, 14.88], [8.49, 9.15, 14.73], [8.37, 6.68, 16.28], [8.46, 3.42, 16.37], [10.84, 8.56, 16.95], [10.77, 5.25, 16.97], [6.06, 2.85, 18.15], [8.43, 9.19, 18.18], [8.45, 1.49, 18.74], [8.41, 4.68, 18.75], [10.82, 8.56, 19.99], [10.81, 5.35, 20.09], [6.03, 0.89, 20.6], [8.42, 7.16, 20.7], [8.44, 1.52, 21.91], [8.42, 4.76, 21.92], [10.81, 6.55, 22.48], [6.02, 3.4, 22.61], [6.01, 0.96, 23.77], [8.42, 7.31, 23.89], [8.41, 2.72, 24.25], [10.81, 9.15, 24.36], [2.19, 9.0, 12.73], [3.48, 6.66, 13.52]], "top_of_the_easiest_route_A": [[2.38, 4.55, 1.33], [4.82, 4.55, 1.33], [4.82, 1.04, 26.03], [2.38, 1.04, 26.03], [7.18, 4.55, 1.33], [9.62, 4.55, 1.33], [9.62, 1.04, 26.03], [7.18, 1.04, 26.03], [3.6, 2.92, 0.1], [3.6, 8.61, 0.6], [1.2, 2.2, 1.25], [6.0, 6.79, 1.36], [3.6, 0.44, 1.42], [6.0, 6.83, 25.49], [1.2, 3.56, 25.77], [3.6, 5.93, 26.42], [8.4, 2.92, 0.1], [8.4, 8.61, 0.6], [6.0, 2.2, 1.25], [10.8, 6.79, 1.36], [8.4, 0.44, 1.42], [10.8, 6.83, 25.49], [6.0, 3.56, 25.77], [8.4, 5.93, 26.42], [4.79, 8.33, 2.96], [2.39, 8.32, 2.97], [4.77, 2.62, 5.04], [2.37, 2.62, 5.04], [4.76, 6.44, 6.87], [2.36, 6.45, 6.87], [2.35, 0.74, 8.74], [4.73, 0.78, 8.77], [2.35, 4.5, 10.73], [4.73, 4.58, 10.69], [2.33, 8.43, 12.63], [4.76, 8.48, 12.65], [4.78, 4.78, 14.67], [2.33, 4.9, 14.76], [2.4, 1.15, 16.44], [4.78, 1.11, 16.48], [2.39, 6.84, 18.49], [4.79, 6.83, 18.47], [2.4, 3.05, 20.35], [4.8, 3.05, 20.34], [4.8, 8.75, 22.2], [2.41, 8.76, 22.2], [4.8, 5.02, 24.18], [2.41, 5.02, 24.18], [9.59, 8.33, 2.96], [7.19, 8.32, 2.96], [9.57, 2.62, 5.04], [7.17, 2.61, 5.04], [9.56, 6.45, 6.86], [7.16, 6.45, 6.86], [7.15, 0.76, 8.74], [9.54, 0.74, 8.74], [7.16, 4.58, 10.68], [9.56, 4.53, 10.65], [7.15, 8.49, 12.66], [9.59, 8.42, 12.63], [9.58, 4.91, 14.78], [7.15, 4.82, 14.72], [7.2, 1.09, 16.56], [9.63, 1.14, 16.52], [7.19, 6.83, 18.48], [9.59, 6.85, 18.49], [7.2, 3.06, 20.36], [9.6, 3.05, 20.36], [9.6, 8.76, 22.2], [7.21, 8.76, 22.2], [9.6, 5.02, 24.18], [7.21, 5.02, 24.18], [3.58, 2.86, 2.87], [3.6, 6.11, 2.87], [1.18, 0.98, 3.52], [1.19, 4.28, 3.54], [5.97, 6.74, 4.61], [3.58, 0.35, 4.7], [3.58, 8.06, 5.26], [3.57, 4.87, 5.28], [1.16, 0.96, 6.52], [1.16, 4.22, 6.63], [5.95, 8.68, 7.1], [3.55, 2.4, 7.25], [3.55, 8.05, 8.42], [3.55, 4.82, 8.45], [1.16, 2.99, 9.0], [5.96, 6.2, 9.09], [5.95, 8.62, 10.31], [3.53, 2.29, 10.41], [3.45, 6.85, 10.77], [1.16, 0.3, 10.89], [1.08, 2.62, 11.96], [5.97, 6.35, 11.97], [3.33, 3.42, 13.04], [3.58, 6.47, 13.44], [3.59, 0.84, 14.07], [5.93, 7.09, 14.66], [1.15, 2.64, 14.74], [3.5, 8.93, 14.94], [3.57, 6.5, 16.29], [3.56, 3.35, 16.34], [6.0, 8.42, 16.95], [5.97, 5.14, 16.96], [1.2, 2.74, 18.11], [3.59, 9.08, 18.2], [3.59, 1.42, 18.75], [3.59, 4.6, 18.73], [6.0, 8.49, 19.99], [6.0, 5.27, 20.1], [1.21, 0.82, 20.57], [3.6, 7.11, 20.7], [3.61, 1.47, 21.91], [3.61, 4.7, 21.92], [6.0, 6.51, 22.47], [1.2, 3.36, 22.6], [1.2, 0.93, 23.77], [3.61, 7.28, 23.89], [3.6, 2.7, 24.25], [6.0, 9.15, 24.36], [8.38, 2.87, 2.86], [8.4, 6.11, 2.87], [5.98, 0.99, 3.52], [5.98, 4.28, 3.54], [10.78, 6.74, 4.61], [8.38, 0.35, 4.69], [8.38, 8.06, 5.25], [8.36, 4.86, 5.27], [5.95, 0.97, 6.53], [5.96, 4.21, 6.64], [10.75, 8.68, 7.12], [8.36, 2.39, 7.24], [8.35, 8.02, 8.44], [8.35, 4.82, 8.42], [5.94, 3.03, 9.04], [10.75, 6.16, 9.1], [10.73, 8.57, 10.33], [7.26, 1.46, 12.65], [8.45, 6.84, 10.81], [5.87, 0.32, 10.85], [5.88, 3.62, 12.59], [10.73, 5.86, 12.39], [8.54, 3.79, 12.86], [8.34, 6.56, 13.54], [8.48, 0.37, 14.53], [10.79, 7.22, 14.68], [6.02, 2.58, 14.98], [8.52, 8.96, 14.94], [8.37, 6.55, 16.31], [8.4, 3.34, 16.36], [10.79, 8.46, 16.96], [10.78, 5.18, 16.99], [6.0, 2.73, 18.11], [8.4, 9.1, 18.18], [8.41, 1.41, 18.79], [8.4, 4.6, 18.74], [10.8, 8.51, 19.99], [10.8, 5.28, 20.1], [6.01, 0.82, 20.58], [8.4, 7.1, 20.71], [8.41, 1.47, 21.92], [8.41, 4.7, 21.92], [10.8, 6.52, 22.47], [6.0, 3.36, 22.59], [6.0, 0.93, 23.77], [8.4, 7.28, 23.89], [8.4, 2.7, 24.25], [10.8, 9.15, 24.36], [-1.25, 2.31, 10.34]]}, "notes_on_the_results": {"doubts": ["For the Al interstitial, at the boundary: at its highest point along [1-30] the two sides have sheared by 0.4 Å, which one defect couldn't do to a wide boundary, so that barrier may depend on the cell's width.", "For the Al interstitial, at the boundary: the host can rebuild around it into a structure that is 0.40 eV lower in r²SCAN, at the relaxations' settings. That was set aside, so its forms here are only metastable, and a route through rebuilt ones might have a lower top.", "For the Al interstitial, at the boundary: its lowest form has an atom on another element's site, and might come apart.", "For the Al interstitial, at the boundary: its route along [1-30] passes a form with an atom on another element's site, and such routes weren't sought systematically.", "For the Al interstitial, at the boundary: its highest hop along [1-30] moves 5 atoms at once, by 9.3 Å in all, in a cell only 9.6 Å wide, so its barrier may depend on that width.", "For the Al interstitial, in the perfect crystal: its lowest form has an atom on another element's site, and might come apart."]}, "run_times": ["search for forms and paths on the learned potential PET-MAD (169 atoms): 9,427 s on 16 vCPUs (AMD EPYC).", "r²SCAN relaxations of forms, paths and saddles in the DFT code, 46 runs (97 to 169 atoms): 126 to 4,911 s each on 8 vCPUs (AMD EPYC, AMD EPYC 9755, Intel Xeon).", "search for forms and paths on the learned potential PET-MAD, 14 runs (97 to 169 atoms): 2 to 1,956 s each on 8 vCPUs (AMD EPYC, Intel Xeon).", "r²SCAN single point, with a search for lower electronic states, in the DFT code, 4 runs (169 atoms): 29 to 37 s each on one H100.", "r²SCAN single point, with a search for lower electronic states, in the DFT code, 13 runs (169 atoms): 467 to 1,673 s each on 16 vCPUs (AMD EPYC, Intel Xeon).", "PBEsol stresses of the perfect crystal, for its lattice, in the DFT code (6 atoms): 51 s on 16 vCPUs (AMD EPYC).", "PBEsol single point, with a search for lower electronic states, in the DFT code, 5 runs (169 atoms): 202 to 821 s each on 16 vCPUs (AMD EPYC, Intel Xeon).", "RPBE stresses of the perfect crystal, for its lattice, in the DFT code (6 atoms): 49 s on 16 vCPUs (AMD EPYC).", "RPBE single point, with a search for lower electronic states, in the DFT code, 5 runs (169 atoms): 242 to 894 s each on 16 vCPUs (AMD EPYC, Intel Xeon).", "r²SCAN single point, with a search for lower electronic states, in the DFT code (168 atoms): 32 s on one H200.", "PBEsol single point, with a search for lower electronic states, in the DFT code (168 atoms): 24 s on one H200.", "RPBE single point, with a search for lower electronic states, in the DFT code (168 atoms): 20 s on one H200.", "r²SCAN single point, with a search for lower electronic states, in the DFT code, 6 runs (96 to 97 atoms): 247 to 545 s each on 8 vCPUs (AMD EPYC, Intel Xeon).", "PBEsol single point, with a search for lower electronic states, in the DFT code, 3 runs (96 to 97 atoms): 120 to 223 s each on 8 vCPUs (AMD EPYC, Intel Xeon).", "RPBE single point, with a search for lower electronic states, in the DFT code, 3 runs (96 to 97 atoms): 129 to 224 s each on 8 vCPUs (AMD EPYC)."]}